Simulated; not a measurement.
{"formula": "SrRhH5", "space_group": "Pbcm", "property": "Bader charges", "method": {"name": "r²SCAN, with Bader's analysis of the density", "program": "our DFT code", "known_error": "In our tests on over 100 crystals, our DFT code's and VASP's mean charges of an element differed by 0.01 e in the median, and by about 0.3 e at most, in perchlorates, where our DFT code's match a calculation with all the electrons."}, "notes": ["Sites are numbered by element in the order of the structure's list, and are given only where an element's atoms differ by 0.05 e or more.", "A Bader charge is not an oxidation state: in a salt it's usually smaller, and in an alloy it also counts how the atoms share the space.", "Our own script averages the atoms' charges, and gives any maximum of the density on a bond between two like atoms of a non-metal or metalloid to those atoms.", "The remaining notes are on the crystal's structure and ground state.", "The gap in r²SCAN is typically 20 to 30% too narrow, by our tests."], "structure": {"cell": {"a": 4.969, "b": 12.065, "c": 4.709}, "sites": [["Sr", "4d", 0.2351, 0.1164, 0.25], ["Rh", "4d", 0.2504, 0.8406, 0.25], ["H", "4c", 0.8901, 0.25, 0], ["H", "4d", 0.0471, 0.3996, 0.25], ["H", "4d", 0.4313, 0.3036, 0.25], ["H", "8e", 0.3219, 0.5716, 0.5085]], "relaxed_in": "r²SCAN", "starting_structure": "a guess, made by putting other elements into another crystal's structure, and relaxing or resizing it with learned potentials"}, "values": {"mean_charges_e": {"Sr": 1.57, "Rh": 0.19, "H": -0.35}, "charges_of_unlike_sites_e": {"H1": -0.36, "H2": -0.38, "H3": -0.41, "H4": -0.31}, "mean_basin_volumes_Å3": {"Sr": 17.9, "Rh": 17.3, "H": 7.1}}, "ground_state": {"method": "r²SCAN", "program": "our DFT code", "energy_above_hull_meV_per_atom": 0, "magnetic_order": "none"}, "run_times": {"this_property": ["Our DFT code, r²SCAN single point with Bader charges (28 atoms, 128 k-points): 12 s on 16 vCPUs (Intel Xeon)."]}}